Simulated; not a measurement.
{"material": "P6₃/mmc Ti₃SiC₂(0001) on P-3m1 CaMg₂N₂(0001)", "family": "metals on semiconductors and insulators", "design": {"substrate": "CaMg2N2", "film": "Ti3SiC2", "fit": 1}, "method": "One abrupt interface between two stoichiometric slabs in vacuum, at 0 K, with the film strained to the substrate. Indices are on the axes of each space group's standard setting. Each crystal was relaxed beforehand in r²SCAN+rVV10 in VASP. The learned potential PET-MAD ranked its faces and endings, and with D3 chose the arrangement, and but for magnetic metals and some other magnets set the film's thinning and inner displacements and each slab's far face, which DFT holds as they are. r²SCAN+rVV10 in our DFT code (PAW, 480 eV, dipole correction) relaxed up to 6 Å on each side of the interface, and the same atoms of each slab alone, for up to three pairs of endings. The values are those of the pair with the highest work of separation less the cost of its two cuts, which is the potential's less what the bare slabs gain in DFT. Band edges are those of the unstrained bulk crystals in HSE06, plus any spin–orbit shift from r²SCAN in VASP, lined up by the atoms' potentials in each slab's middle, and followed to the interface along any field there.", "check_against_measurements": {"summary": "The barriers were compared with published measurements on 249 pairs, whatever face was measured and with a pair's two barriers related by its measured gap, and were 0.45 eV off for electrons and 0.53 for holes (root mean square), with the largest misses on wide gaps. Their differences between two substrates under one metal beat predicting none, though for electrons only narrowly without the gaps of over 5 eV, but those between two metals on one substrate didn't: they were 0.44 eV off against 0.38, though 70% of those measured at 0.2 eV or more had the right sign. The works were compared with those of 62 pairs, mostly from liquid drops on ceramics or glass and then raised by 28% (the median by which the solid metals' calculated surface energies exceed their liquids' measured surface tensions), and were 0.76 J/m² too high on average, most of all on nitrides, SiC and diamond, and their differences were worse than predicting none (1.04 against 0.54 J/m²). The dipole is unchecked. Where two metals' barriers were calculated to differ by 0.65 eV or more, the measured difference was typically a third of that, so a ranking of metals is the calculation's, and may not hold in real contacts. The 25 electron barriers that were calculated at 0.6 eV or less, with 1.5 eV or more for holes, were 0.5 eV too low on average. About a fifth of the library was added after this comparison: most of its magnets, ordered alloys and semimetals, every crystal of over 24 atoms, and those with Pr, Nd or a noble gas. Eleven electron barriers with those metals, seven of them Cr's, were then 0.77 eV off, or 0.43 without Cr on BN, which was 2.2 eV too low. Three more were stopped unfinished.", "properties": {"electron barrier": {"bar": "missed, with an error in a change of substrate of 0.63 eV, against a bar of 0.40 and 1.31 for predicting no change", "least_change_taken_as_resolved": "0.65 eV"}, "hole barrier": {"bar": "missed, with an error in a change of substrate of 0.80 eV, against a bar of 0.40 and 1.71 for predicting no change", "least_change_taken_as_resolved": "0.8 eV"}}, "failed": {"a barrier's change between two metals on one substrate": "an error of 0.44 eV, against a bar of 0.40 and 0.38 for predicting no change", "work of separation": "an error in a change of 1.04 J/m², against a bar of 0.45 and 0.54 for predicting no change"}}, "known_limit": "Against measurements of liquid metals on crystals with a gap, this method's works of separation did worse than predicting no change. They are those of ideal, clean faces, and can be many times the measured ones, above all on diamond, SiC and nitrides.", "warnings": ["Nothing tests how far the two crystals would react in time, or whether this interface could be grown. Other faces, endings or oxygen contents can give very different values."], "caution": "Some of these results are doubtful; see the notes after them.", "substrate": {"formula": "CaMg2N2", "space_group": "P-3m1", "lattice_lengths_A": [3.523, 3.523, 6.041], "face": "(0001)", "cells_in_the_ending": 1, "outer_planes_before_relaxing": "Mg, N at 0.6 Å, Ca at 2.2 Å", "on_the_relaxed_bare_face": "each element's outermost atom lies at a depth of 0.0 Å for Mg, 0.6 Å for N and 2.2 Å for Ca", "hse06_gap_eV": 3.31, "r2scan_rvv10_gap_without_spin_orbit_coupling_eV": 2.78, "spin_orbit_coupling_included": false, "bare_ionisation_energy_eV": 3.78, "bare_electron_affinity_eV": 0.47}, "film": {"formula": "Ti3SiC2", "space_group": "P6_3/mmc", "lattice_lengths_A": [3.066, 3.066, 17.651], "face": "(0001)", "cells_in_the_ending": 1, "outer_planes_before_relaxing": "Ti, C at 1.1 Å, Ti at 2.4 Å", "on_the_relaxed_bare_face": "each element's outermost atom lies at a depth of 0.0 Å for Ti, 1.0 Å for C and 6.8 Å for Si", "note": "The lattice lengths are the unstrained crystal's, and the bare levels the strained film's.", "bare_work_function_eV": 4.84}, "fit": "4 cells of Ti₃SiC₂(0001) on 3 of CaMg₂N₂(0001), with [2-1-10] along [1-100], in 32.2 Å² and 93 atoms; the film is strained by −0.5% and −0.5% in the plane and +0.4% along its normal", "values": {"electron_barrier_eV": 0.75, "hole_barrier_eV": 2.56, "work_of_separation_J_per_m2": 2.26, "shortest_distance_across_A": 2.0, "interface_dipole_eV": 3.62}, "standard_errors": {}, "definitions": {"electron_barrier_eV": "The substrate's conduction edge less the Fermi level.", "hole_barrier_eV": "The Fermi level less the substrate's valence edge.", "work_of_separation_J_per_m2": "The energy to part the interface into two relaxed slabs, with the film still strained.", "shortest_distance_across_A": "The shortest distance between an atom of the substrate and one of the film.", "interface_dipole_eV": "How far joining raises the film's levels against the substrate's, from where a common vacuum level puts them."}, "search": ["the learned potential PET-MAD, with D3's dispersion, relaxed 32 placings of 2 pairs of endings, and has a work of separation of 1.62 J/m² for this one", "CaMg₂N₂ ends, before relaxing and in one cell of its face, in Mg, N at 0.6 Å, Ca at 2.2 Å", "Ti₃SiC₂ ends, before relaxing and in one cell of its face, in Ti, C at 1.1 Å, Ti at 2.4 Å"], "other_endings": ["in the same DFT with Ti₃SiC₂ ending in Si, Ti at 2.0 Å, which ranks 0.15 J/m² behind: electron barrier 1.79 eV, hole barrier 1.52 eV, dipole +2.70 eV and work of separation 1.86 J/m², with a bare work function of 4.97 eV for Ti₃SiC₂ and Si–N nearest across (its joined cell's furthest atom, of N, moved 1.10 Å; less sure, for a rearranged bare slab)"], "bonding": "shortest distance across 2.00 Å (Ti–N, the film's atom first); contacts within 1.17 times their covalent radii and 0.7 Å of both atoms' shortest: Ti–N 6.2 per nm² at 2.00–2.04 Å, Ti–Mg 15.5 per nm² at 3.08–3.41 Å", "structure": {"cell_A": [[0.0, 6.102, 0.0], [-5.285, -3.051, 0.0], [0.0, 0.0, 48.0]], "symbols": "Mg N Ca N Mg Mg N Ca N Mg Mg N Ca N Mg Mg N Ca N Mg Mg N Ca N Mg Mg N Ca N Mg Mg N Ca N Mg Mg N Ca N Mg Mg N Ca N Mg Si Ti C Ti C Ti Si Ti C Ti C Ti Si Ti C Ti C Ti Si Ti C Ti C Ti Si Ti C Ti C Ti Si Ti C Ti C Ti Si Ti C Ti C Ti Si Ti C Ti C Ti", "substrate_atoms": 45, "positions_from_the_learned_potential_A": [[-1.76, 1.02, 6.55], [-3.52, 2.04, 7.15], [-3.52, 0.0, 8.75], [-1.76, 1.02, 10.37], [-3.52, 2.03, 10.92], [-1.76, 1.02, 12.61], [-3.52, 2.03, 13.17], [-3.52, -0.0, 14.78], [-1.76, 1.02, 16.4], [-3.52, 2.03, 16.96], [-1.76, 1.02, 18.65], [-3.53, 2.04, 19.19], [-3.52, -0.01, 20.82], [-1.76, 1.01, 22.28], [-3.55, 2.01, 23.04], [-3.52, -2.03, 6.55], [-5.28, -1.02, 7.15], [-5.28, -3.05, 8.75], [-3.52, 4.07, 10.37], [-5.28, -1.02, 10.92], [-3.52, -2.03, 12.61], [-0.0, 2.03, 13.17], [0.0, 0.0, 14.78], [-3.52, -2.03, 16.4], [-0.0, 2.03, 16.96], [-3.52, -2.03, 18.65], [-5.28, -1.02, 19.19], [-5.28, -3.04, 20.81], [-3.52, 4.06, 22.31], [-0.02, 2.05, 23.05], [-5.28, 1.02, 6.55], [-1.76, -1.02, 7.15], [-1.75, 3.06, 8.75], [-5.28, 1.02, 10.37], [-1.76, 5.09, 10.92], [-0.0, 4.07, 12.61], [-1.76, 5.09, 13.17], [-1.76, 3.05, 14.78], [-0.0, 4.07, 16.4], [-1.76, 5.09, 16.96], [-5.28, 1.02, 18.65], [-1.76, 5.08, 19.19], [-1.77, 3.05, 20.82], [-5.28, 1.0, 22.44], [-1.72, 5.08, 23.04], [-0.84, 2.49, 41.45], [-5.25, 0.96, 39.32], [-4.37, -0.57, 38.19], [-0.84, 2.49, 36.92], [-5.25, 0.96, 35.63], [-4.37, -0.56, 34.51], [-0.84, 2.48, 32.48], [-4.37, -0.57, 30.45], [-5.25, 0.95, 29.36], [-0.84, 2.49, 28.06], [-4.4, -0.57, 26.76], [-5.25, 0.96, 25.58], [-0.84, 5.54, 41.45], [-5.25, -2.09, 39.32], [-4.37, 2.49, 38.19], [-0.84, 5.54, 36.92], [-5.25, -2.09, 35.63], [-4.37, 2.49, 34.51], [-0.84, 5.54, 32.48], [-4.37, 2.48, 30.45], [-5.25, -2.1, 29.36], [-0.84, 5.52, 28.06], [-4.35, 2.46, 26.76], [-5.25, -2.15, 25.74], [-3.48, 0.96, 41.45], [-2.6, 2.49, 39.32], [-1.72, 0.96, 38.19], [-3.49, 0.96, 36.92], [-2.6, 2.49, 35.63], [-1.72, 0.96, 34.51], [-3.49, 0.96, 32.48], [-1.73, 0.96, 30.45], [-2.61, 2.48, 29.36], [-3.5, 0.96, 28.06], [-1.72, 0.95, 26.77], [-2.56, 2.5, 25.74], [-3.48, 4.01, 41.45], [-2.6, -0.56, 39.32], [-1.72, 4.01, 38.19], [-3.49, 4.01, 36.92], [-2.6, -0.56, 35.63], [-1.72, 4.01, 34.51], [-3.49, 4.01, 32.48], [-1.73, 4.01, 30.45], [-2.61, -0.57, 29.36], [-3.49, 4.01, 28.07], [-1.72, 4.03, 26.76], [-2.66, -0.55, 25.75]], "relaxed_positions_A": [[-1.76, 1.02, 6.55], [-3.52, 2.04, 7.15], [-3.52, 0.0, 8.75], [-1.76, 1.02, 10.37], [-3.52, 2.03, 10.92], [-1.76, 1.02, 12.61], [-3.52, 2.03, 13.17], [-3.52, 0.0, 14.78], [-1.76, 1.02, 16.4], [-3.52, 2.03, 16.96], [-1.75, 1.03, 18.63], [-3.51, 2.04, 19.22], [-3.47, 0.17, 20.84], [-1.67, 1.06, 22.31], [-3.47, 1.39, 23.5], [-3.52, -2.03, 6.55], [-5.28, -1.02, 7.15], [-5.28, -3.05, 8.75], [-3.52, 4.07, 10.37], [-5.28, -1.02, 10.92], [-3.52, -2.03, 12.61], [0.0, 2.03, 13.17], [0.0, 0.0, 14.78], [-3.52, -2.03, 16.4], [0.0, 2.03, 16.96], [-3.51, -2.03, 18.69], [-5.27, -1.01, 19.21], [-5.39, -3.12, 20.81], [-4.29, 2.96, 24.72], [-0.51, 2.44, 23.51], [-5.28, 1.02, 6.55], [-1.76, -1.02, 7.15], [-1.75, 3.06, 8.75], [-5.28, 1.02, 10.37], [-1.76, 5.09, 10.92], [0.0, 4.07, 12.61], [-1.76, 5.09, 13.17], [-1.76, 3.05, 14.78], [0.0, 4.07, 16.4], [-1.76, 5.09, 16.96], [-5.27, 1.02, 18.63], [-1.74, 5.09, 19.22], [-1.57, 2.99, 20.84], [-5.21, 1.03, 22.27], [-0.91, 5.54, 23.57], [-1.07, 2.38, 41.91], [-5.47, 0.85, 39.78], [-4.59, -0.68, 38.66], [-1.07, 2.37, 37.38], [-5.47, 0.85, 36.09], [-4.59, -0.68, 34.98], [-1.07, 2.37, 32.95], [-4.59, -0.68, 30.92], [-5.48, 0.84, 29.81], [-1.08, 2.36, 28.5], [-4.59, -0.68, 27.21], [-5.44, 0.89, 26.18], [-1.07, 5.43, 41.91], [-5.47, -2.2, 39.78], [-4.59, 2.37, 38.66], [-1.07, 5.43, 37.38], [-5.47, -2.2, 36.09], [-4.59, 2.37, 34.98], [-1.07, 5.42, 32.95], [-4.59, 2.37, 30.92], [-5.48, -2.2, 29.81], [-1.08, 5.43, 28.54], [-4.59, 2.37, 27.35], [-5.42, -2.28, 26.12], [-3.71, 0.85, 41.91], [-2.83, 2.37, 39.78], [-1.95, 0.85, 38.66], [-3.71, 0.85, 37.38], [-2.83, 2.37, 36.09], [-1.95, 0.85, 34.98], [-3.71, 0.85, 32.95], [-1.95, 0.84, 30.92], [-2.83, 2.37, 29.81], [-3.71, 0.84, 28.54], [-1.96, 0.84, 27.22], [-2.92, 2.4, 26.13], [-3.71, 3.9, 41.91], [-2.83, -0.68, 39.78], [-1.95, 3.9, 38.66], [-3.71, 3.9, 37.38], [-2.83, -0.68, 36.09], [-1.95, 3.9, 34.98], [-3.71, 3.9, 32.95], [-1.95, 3.89, 30.92], [-2.83, -0.68, 29.82], [-3.71, 3.9, 28.54], [-1.96, 3.9, 27.2], [-2.83, -0.65, 26.15]], "largest_force_eV_per_A": 0.015}, "notes_on_the_results": {"warnings": ["The slab of CaMg₂N₂ carries a field, by which its levels are put 0.27 eV lower at the interface than in its middle. The values are less sure for that.", "The joined cell has rearranged, moving an atom of N in CaMg₂N₂ by 2.6 Å, and another search could end elsewhere."]}, "run_times": ["structure search with the learned potential PET-MAD and D3 (93 atoms): 106 s on 16 vCPUs (AMD EPYC).", "r²SCAN+rVV10 potentials and edges of a bulk crystal in our DFT code (5 atoms): 5 s on 16 vCPUs (AMD EPYC).", "HSE06 band edges of a bulk crystal in our DFT code (5 atoms): 5 s on 16 vCPUs (AMD EPYC).", "r²SCAN+rVV10 relaxation of a slab in our DFT code, 4 runs (45 to 93 atoms): 37 to 560 s each on 16 vCPUs (AMD EPYC, Intel Xeon).", "r²SCAN+rVV10 single point of a slab in our DFT code, 5 runs (45 to 93 atoms): 47 to 199 s each on 16 vCPUs (AMD EPYC, Intel Xeon).", "r²SCAN+rVV10 relaxation of a slab in our DFT code (93 atoms): 1,196 s on 16 vCPUs (Intel Xeon)."]}